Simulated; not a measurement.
{"formula": "Fr2AgF8", "space_group": "I4/mmm", "property": "band gap", "method": {"name": "HSE06, without phonons or spin–orbit coupling, but for the values that name the coupling", "program": "dft", "known_error": "We have no test on such magnets, and in our tests on 44 magnetic insulators of 3d metals HSE06 missed the measured gap by 0.7 eV on average."}, "notes": ["Whether the gap is direct is judged in the zone of the magnetic cell, which is twice as large as the crystal's primitive cell and folds its bands.", "That is with the moments along c, and is only an estimate, since a magnet's band edges may be other states in the two methods.", "The remaining notes are on the crystal's structure and ground state.", "Nearly all the compounds of Fr from which the hull is built are copies of like elements' compounds, so a missing competing phase is likelier than usual.", "r²SCAN can choose the wrong magnetic order, or give one to a crystal that really has none."], "structure": {"cell": {"a": 6.499, "c": 10.079}, "sites": [["Fr", "4d", 0, 0.5, 0.25], ["Ag", "2a", 0, 0, 0], ["F", "4e", 0, 0, 0.2068], ["F", "4e", 0, 0, 0.4285], ["F", "8h", 0.209, 0.209, 0]], "relaxed_in": "r²SCAN", "starting_structure": "a guess, made by putting other elements into another crystal's structure, with its cell estimated from like compounds, by learned potentials and a fit to DFT's volumes"}, "values": {"band_gap_eV": 2.36, "gap_type": "direct", "least_direct_gap_eV": 2.36, "band_gap_with_spin_orbit_eV": 2.36, "sizes_of_the_largest_moments_within_atomic_spheres_μB": {"Ag": 0.38, "F": 0.23}}, "ground_state": {"method": "r²SCAN", "program": "dft", "energy_above_hull_meV_per_atom": 0, "band_gap_eV": 0.92, "band_gap_with_spin_orbit_eV": 0.92, "magnetic_order": "antiferromagnetic"}, "notes_on_the_results": {"notes": ["Spin–orbit coupling doesn't change the gap in r²SCAN on this structure, and so is taken not to change HSE06's.", "The remaining notes are on the crystal's structure and ground state.", "The crystal's relaxation began in space group C2/m with 11 atoms in the primitive cell, and ended within 0.03 Å of the higher symmetry of space group I4/mmm."]}, "run_times": {"this_property": ["HSE06 single point with band energies (22 atoms, 12 k-points, bands at 4 k-points, spin-polarised): 20 s on 32 vCPUs (AMD EPYC)."]}}